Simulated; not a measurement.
{"series": "The 180° wall on (100), in PbTiO₃ alloyed with Zr, in arrangement 2", "what_changes": "the share of its Ti that is replaced", "about": "These values are gathered from the members' own records, and the series may have further members that aren't given here. A pair of members is compared in the methods that have both. The methods disagree on it if two put it in opposite orders, each by more than any stated margin, and it's otherwise too close to tell if one is within that margin. Signs are counted likewise. A percentage is null where the mean size is within the margin. Agreement between methods doesn't show that they're right.", "quantities": [{"quantity": "the wall's energy, in mJ/m²", "methods_and_checks": ["Plane-wave PAW DFT at 0 K in the DFT code. The structures are r²SCAN+rVV10's, and the other methods are single points on those. No directly measured wall energy was found to check these against."], "members": [{"member": "8.3%", "note": "As those two cells relaxed, 2 of their 72 rows moved by over a third of a reversal, so the walls aren't all flat.", "r²SCAN+rVV10": 207.0, "r²SCAN": 210.0, "PBEsol": 191.0, "LDA": 213.0, "HSE06": 226.0}, {"member": "16.7%", "note": "As those two cells relaxed, 1 of their 72 rows moved by over a third of a reversal, so the walls aren't all flat.", "r²SCAN+rVV10": 176.0, "r²SCAN": 178.0, "PBEsol": 162.0, "LDA": 175.0, "HSE06": 190.0}, {"member": "25.0%", "r²SCAN+rVV10": 159.0, "r²SCAN": 161.0, "PBEsol": 147.0, "LDA": 156.0, "HSE06": 172.0}, {"member": "33.3%", "r²SCAN+rVV10": 143.0, "r²SCAN": 144.0, "PBEsol": 132.0, "LDA": 137.0, "HSE06": 153.0}, {"member": "41.7%", "r²SCAN": 96.0, "PBEsol": 89.0, "LDA": 82.0, "HSE06": 99.0}]}, {"quantity": "the mean barrier to one step of the wall, in mJ/m²", "methods_and_checks": ["Plane-wave PAW DFT at 0 K in the DFT code. The structures are r²SCAN+rVV10's, and the other methods are single points on those. These barriers are for a periodic cell, and none has been checked against a measurement. In AlN eight defects' effects on one changed by 100% of their mean size, on average, in a cell of twice the area. The wall was held flat, so that all the rows of atoms in one plane reverse together. A wall that moves row by row meets lower barriers."], "members": [{"member": "8.3%", "note": "As those two cells relaxed, 2 of their 72 rows moved by over a third of a reversal, so the walls aren't all flat.", "r²SCAN+rVV10": 107.0, "r²SCAN": 111.0, "PBEsol": 107.0, "LDA": 116.0, "HSE06": 131.0}, {"member": "16.7%", "note": "As those two cells relaxed, 1 of their 72 rows moved by over a third of a reversal, so the walls aren't all flat.", "r²SCAN+rVV10": 87.0, "r²SCAN": 89.0, "PBEsol": 86.0, "LDA": 93.0, "HSE06": 102.0}, {"member": "25.0%", "r²SCAN+rVV10": 69.0, "r²SCAN": 71.0, "PBEsol": 69.0, "LDA": 76.0, "HSE06": 83.0}, {"member": "33.3%", "note": "Band 2 didn't fully converge, and the largest force at its top is 0.04 eV/Å.", "r²SCAN+rVV10": 52.0, "r²SCAN": 54.0, "PBEsol": 51.0, "LDA": 58.0, "HSE06": 67.0}], "agreement": {"margin": 10.0, "all methods": {"on_each_member's_sign": {"agree": 4, "disagree": 0}, "on_each_pair's_order": {"agree": 6, "disagree": 0}}, "r²SCAN against r²SCAN+rVV10": {"on_each_member's_sign": {"agree": 4, "disagree": 0}, "on_each_pair's_order": {"agree": 6, "disagree": 0}, "mean_difference": 2.5, "mean_absolute_difference_as_percent_of_the_mean_size": 3.2, "mean_absolute_difference_in_changes_between_members_as_percent_of_their_mean_size": 3.3}, "PBEsol against r²SCAN+rVV10": {"on_each_member's_sign": {"agree": 4, "disagree": 0}, "on_each_pair's_order": {"agree": 6, "disagree": 0}, "mean_difference": -0.5, "mean_absolute_difference_as_percent_of_the_mean_size": 0.6, "mean_absolute_difference_in_changes_between_members_as_percent_of_their_mean_size": 2.2}, "LDA against r²SCAN+rVV10": {"on_each_member's_sign": {"agree": 4, "disagree": 0}, "on_each_pair's_order": {"agree": 6, "disagree": 0}, "mean_difference": 7.0, "mean_absolute_difference_as_percent_of_the_mean_size": 8.9, "mean_absolute_difference_in_changes_between_members_as_percent_of_their_mean_size": 5.5}, "HSE06 against r²SCAN+rVV10": {"on_each_member's_sign": {"agree": 4, "disagree": 0}, "on_each_pair's_order": {"agree": 6, "disagree": 0}, "mean_difference": 17.0, "mean_absolute_difference_as_percent_of_the_mean_size": 21.6, "mean_absolute_difference_in_changes_between_members_as_percent_of_their_mean_size": 16.4}}}]}